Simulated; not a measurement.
{"formula": "La2Pt9Al", "space_group": "Cmmm", "property": "Bader charges", "method": {"name": "r²SCAN, with Bader's analysis of the density", "program": "our DFT code", "known_error": "In our tests on over 100 crystals, our DFT code's and VASP's mean charges of an element differed by 0.01 e in the median, and by about 0.3 e at most, in perchlorates, where our DFT code's match a calculation with all the electrons."}, "notes": ["Sites are numbered by element in the order of the structure's list, and are given only where an element's atoms differ by 0.05 e or more.", "A Bader charge is not an oxidation state: in a salt it's usually smaller, and in an alloy it also counts how the atoms share the space.", "Our own script averages the atoms' charges, and gives any maximum of the density on a bond between two like atoms of a non-metal or metalloid to those atoms.", "Electrons between the atoms, as in an electride, count as an atom's unless the density has a maximum there.", "The values leave out spin–orbit coupling."], "values": {"mean_charges_e": {"La": 1.77, "Pt": -0.62, "Al": 2.06}, "charges_of_unlike_sites_e": {"Pt1": -0.36, "Pt2": -0.43, "Pt3": -0.8, "Pt4": -0.69}, "mean_basin_volumes_Å3": {"La": 19.9, "Pt": 19.6, "Al": 6.2}}, "structure": {"cell": {"a": 5.525, "b": 9.125, "c": 8.823}, "sites": [["La", "4k", 0, 0, 0.2363], ["Pt", "2b", 0.5, 0, 0], ["Pt", "4e", 0.25, 0.25, 0], ["Pt", "4f", 0.25, 0.25, 0.5], ["Pt", "8n", 0, 0.3376, 0.2555], ["Al", "2c", 0.5, 0, 0.5]], "relaxed_in": "r²SCAN", "starting_structure": "a guess, made by putting other elements into another crystal's structure, and relaxing or resizing it with learned potentials"}, "ground_state": {"method": "r²SCAN", "program": "our DFT code", "energy_above_hull_meV_per_atom": 0, "magnetic_order": "none"}, "run_times": {"this_property": ["Our DFT code, r²SCAN single point with Bader charges (12 atoms, 384 k-points): 46 s on 4 vCPUs (AMD EPYC)."]}}